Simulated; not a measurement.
{"property": "nucleation of a metal on a surface: a small cluster, flat against heaped", "metal": "Mg", "atoms": 6, "substrate": "monolayer h-BN", "series": ["Mg clusters on monolayer h-BN, by the number of atoms", "Clusters of 6 atoms on monolayer h-BN, by the metal", "Clusters of 6 Mg atoms, by the substrate"], "slab": "It's one free-standing layer. Its cell has 50 atoms.", "method": "Plane-wave PAW DFT, with a dipole correction, a 2×2 k-mesh and 0.03 eV of Gaussian smearing, from which the energies are extrapolated to none. r²SCAN+rVV10 (cutoff 510 eV) chose the structures. PBEsol (510 eV) and rev-vdW-DF2 (510 eV) relaxed those again wherever they give a value, with no wider search. Each of these has its own lattice constant. HSE06+D3(BJ) (510 eV) gives single points on r²SCAN+rVV10's structures. In the DFT code each final energy had a search for lower electronic states with collinear spins, which doesn't try every magnetic order. There is no spin–orbit, zero-point or thermal term, and no vibrations were calculated. The free atom is in each method's lowest state, which needn't be the real atom's.", "search": "The learned potentials PET-MAD-S v1.6.0 and PET-OMat-S v1.0.0 (with D3) and a third one relaxed 490 random, grown and altered starts, and any that split or came within 4.3 Å of its periodic image was dropped. r²SCAN+rVV10 at 450 eV on a 1×1 k-mesh shifted off Γ began to relax 22 of their low structures, and went on with 8, of which 4 had the full settings. A potential also chose some of the relaxations' steps, but every structure here ends on DFT's own forces (at most 0.06 eV/Å, or 0.08 in the other relaxed methods).", "definitions": "A cluster is heaped if an atom sits on top of others, or stands over 1.2 Å above one and clearly further from the slab, so an upright one counts. Any other is called flat, and can be tilted, puckered or even three-dimensional. Either may be a saddle. One under which a bond of the slab has parted counts apart, as reacted. Reactions, alloying and defects weren't searched for. But for their difference, the energies are of the lower of flat and heaped, and a positive binding is a gain.", "known_errors": "This method missed our own marks against measurements. In r²SCAN+rVV10, dimers' binding on metals had a median error of 47% (0.09 eV; always guessing the measured median gives 34%), too strong in 6 of 14, with the right sign in 10 of 11 changes over 0.1 eV. Lone atoms' binding, nearly all on metals, had a median error of 26% (0.53 eV; always guessing the measured median gives 15%), too strong in 21 of 26, with the right sign in 48 of 62 changes over 0.1 eV. Whether the flat cluster of six is the lower gave the observed wetting in 50 of 59 pairs, and wrongly said 'wets' in 9 and 'does not wet' in 0, while guessing that metals alone are wetted gets 50. No nitride, silica or passivated face was among these. A search of twice the effort from another seed, on 25 random pairs of this sort, ended over 0.1 eV lower for 8 of 129 structures and as much higher for 1 (by at most 1.2 eV, or 11% of that one's binding against free atoms). It found 6 forms that the first hadn't, and missed 3. With a denser mesh (and a metal one layer thicker) or a wider sheet, the binding per atom of 12 clusters of four against free atoms moved by at most 0.09 eV (2%). Heaped less flat moved by at most 0.11 eV (10% of its mean size), but for one case whose new search missed the lowest heap, by 2.0 eV.", "doubts": ["Some of these results are doubtful; see the notes after them."], "energies_eV": {"heaped less flat, for the whole cluster (positive if flat is lower)": {"r²SCAN+rVV10": -0.44, "PBEsol": -0.55, "rev-vdW-DF2": -0.24, "HSE06+D3(BJ)": -0.26}, "binding per atom, against lone adatoms": {"r²SCAN+rVV10": 0.43, "PBEsol": 0.47, "rev-vdW-DF2": 0.24, "HSE06+D3(BJ)": 0.28}, "binding of the last atom, against a lone adatom": {"r²SCAN+rVV10": 0.56, "PBEsol": 0.59, "rev-vdW-DF2": 0.31}, "energy per atom over the bulk metal": {"r²SCAN+rVV10": 1.25, "PBEsol": 1.18, "rev-vdW-DF2": 0.99}, "binding per atom, against free atoms": {"r²SCAN+rVV10": 0.57, "PBEsol": 0.53, "rev-vdW-DF2": 0.39, "HSE06+D3(BJ)": 0.54}, "binding against two clusters, of 4 and 2 atoms": {"r²SCAN+rVV10": 0.85, "PBEsol": 0.9, "rev-vdW-DF2": 0.49, "HSE06+D3(BJ)": 0.52}, "binding against two clusters, of 3 and 3 atoms": {"r²SCAN+rVV10": 1.32, "PBEsol": 1.41, "rev-vdW-DF2": 0.78}}, "agreement_on_the_sign": {"heaped less flat, for the whole cluster (positive if flat is lower)": "all 4 DFT methods agree", "binding per atom, against lone adatoms": "all 4 DFT methods agree"}, "structures_in_r²SCAN+rVV10": {"surface_cell_ang": [[12.5, 0.0], [6.25, 10.82]], "flat": {"shape": "planar", "raised_atoms": 0, "distances_between_neighbours_ang": [3.1, 3.1, 3.11, 3.11, 3.11, 3.11, 3.42, 3.42, 3.42], "each_atom's_nearest_in_the_slab_ang": ["N 3.62", "N 3.62", "N 3.62", "N 3.64", "B 3.65", "B 3.65"], "heights_over_the_clean_slab's_highest_atom_but_H_ang": [3.56, 3.57, 3.56, 3.56, 3.57, 3.57], "largest_move_of_a_slab_atom_but_H_ang": 0.02, "bader_charge_e": 0.25, "atoms'_Hirshfeld_moments_muB": [0.0, 0.0, 0.0, 0.0, 0.0, 0.0], "moment_of_the_cell_muB": 0.0, "highest_filled_and_lowest_empty_level_on_the_mesh_from_the_vacuum_eV": [-3.89, -2.77], "binding_within_the_cluster_lifted_off_and_frozen_eV": 2.09, "binding_of_that_frozen_cluster_to_the_slab_eV": 0.9, "distance_to_its_periodic_image_ang": 6.3, "atoms_from_its_middle_ang": ["Mg 0.00 -1.98 0.00", "Mg 1.71 0.99 0.00", "Mg -1.71 0.99 0.00", "Mg -3.10 -1.79 -0.01", "Mg 0.00 3.58 0.00", "Mg 3.10 -1.79 0.00"], "nearest_slab_atoms_ang": ["N 0.00 -1.45 -3.58", "N -1.25 0.72 -3.58", "N 1.25 0.72 -3.58", "N -2.50 -1.44 -3.58", "B -3.76 -2.17 -3.57", "B 3.75 -2.17 -3.57", "B 0.00 4.33 -3.57", "N 0.00 2.89 -3.58", "N 2.50 -1.45 -3.58", "B 1.25 -2.17 -3.58", "B -1.26 2.17 -3.58", "B -2.51 0.00 -3.58", "B -1.25 -2.17 -3.58", "B 1.25 2.16 -3.58", "B 2.50 0.00 -3.58", "N -3.75 -3.61 -3.56", "N -5.00 -1.44 -3.56", "N 5.00 -1.44 -3.56", "N 1.25 5.05 -3.56", "N 3.74 -3.61 -3.56", "N -1.25 5.05 -3.56", "B 0.00 0.00 -3.58"]}, "heaped": {"shape": "three-dimensional", "raised_atoms": 5, "distances_between_neighbours_ang": [2.92, 3.1, 3.1, 3.1, 3.1, 3.16, 3.16, 3.16, 3.16, 3.27, 3.28, 3.48], "each_atom's_nearest_in_the_slab_ang": ["N 5.59", "N 2.67, B 3.04", "N 4.05", "N 4.17", "N 4.07", "N 4.22"], "heights_over_the_clean_slab's_highest_atom_but_H_ang": [5.61, 2.71, 3.92, 4.11, 3.95, 4.15], "largest_move_of_a_slab_atom_but_H_ang": 0.07, "bader_charge_e": 0.21, "atoms'_Hirshfeld_moments_muB": [0.0, 0.0, 0.0, 0.0, 0.0, 0.0], "moment_of_the_cell_muB": 0.0, "highest_filled_and_lowest_empty_level_on_the_mesh_from_the_vacuum_eV": [-3.78, -2.81], "binding_within_the_cluster_lifted_off_and_frozen_eV": 2.8, "binding_of_that_frozen_cluster_to_the_slab_eV": 0.63, "distance_to_its_periodic_image_ang": 7.0, "atoms_from_its_middle_ang": ["Mg 0.22 0.14 1.53", "Mg 0.56 0.32 -1.36", "Mg -2.34 0.62 -0.15", "Mg -0.36 3.00 0.03", "Mg -0.56 -2.36 -0.13", "Mg 2.48 -1.73 0.08"], "nearest_slab_atoms_ang": ["N 0.74 0.38 -4.03", "B -0.52 -0.34 -4.13", "B 0.74 1.84 -4.09", "B 2.01 -0.34 -4.08"]}}, "states_in_HSE06+D3(BJ)": {"flat": {"moment_of_the_cell_muB": 0.0, "highest_filled_and_lowest_empty_level_on_the_mesh_from_the_vacuum_eV": [-4.02, -2.55]}, "heaped": {"moment_of_the_cell_muB": 0.0, "highest_filled_and_lowest_empty_level_on_the_mesh_from_the_vacuum_eV": [-3.91, -2.6]}, "clean slab": {"band_edges_from_the_vacuum_on_a_3x3_mesh_through_Gamma_eV": [-6.57, -0.9]}, "D3's_part_of_heaped_less_flat_which_can_jump_with_coordination_eV": 0.23}, "beyond_DFT": "RPA single points on r²SCAN+rVV10's structures put the heaped cluster -0.34 eV from the flat one. They take PBEsol's orbitals without spin, a cutoff of 570 eV, a screening cutoff of 300 eV and the same k-mesh, and their convergence in those wasn't tested.", "lone_adatom": {"binding_against_the_free_atom_eV": {"r²SCAN+rVV10": 0.14, "PBEsol": 0.06, "rev-vdW-DF2": 0.15, "HSE06+D3(BJ)": 0.27}, "in_r²SCAN+rVV10": {"each_atom's_nearest_in_the_slab_ang": ["N 3.69"], "heights_over_the_clean_slab's_highest_atom_but_H_ang": [3.58], "largest_move_of_a_slab_atom_but_H_ang": 0.05, "bader_charge_e": 0.06, "atoms'_Hirshfeld_moments_muB": [0.0], "moment_of_the_cell_muB": 0.0, "highest_filled_and_lowest_empty_level_on_the_mesh_from_the_vacuum_eV": [-4.77, -1.39]}}, "free_atom's_unpaired_electrons": {"r²SCAN+rVV10": 0.0, "PBEsol": 0.0, "rev-vdW-DF2": 0.0, "HSE06+D3(BJ)": 0.0}, "bulk_metal_cohesive_energy_eV": {"r²SCAN+rVV10": 1.82, "PBEsol": 1.72, "rev-vdW-DF2": 1.37}, "clean_slab_in_r²SCAN+rVV10": {"band_edges_from_the_vacuum_on_a_3x3_mesh_through_Gamma_eV": [-6.04, -0.84]}, "other_runs": "Those of the lone adatom, the clean slab and the other references are in this pair's record of two atoms, and each smaller cluster's in its own.", "notes_on_the_results": {"doubts": ["With 4, 5 and 6 Mg a learned potential gave a lower structure that came too near its periodic image, such as an endless chain, so a larger cell may hold a lower and longer shape."]}, "run_times": ["relaxations with a learned potential, and not DFT, 5 runs (56 atoms): 1 to 26 s each on one shared H100.", "search for a cluster's structures on the learned potential PET-MAD-S v1.6.0 (56 atoms): 218 s on 8 vCPUs (AMD EPYC).", "search for a cluster's structures on the learned potential PET-OMat-S v1.0.0 (56 atoms): 208 s on 8 vCPUs (Intel Xeon).", "r²SCAN+rVV10 points of a first look at a cluster, in the DFT code, 7 runs (56 atoms): 41 to 68 s each on 8 vCPUs (AMD EPYC, Intel Xeon).", "r²SCAN+rVV10 points of a first look at a cluster (first steps chosen on PET-MAD-S v1.6.0, corrected to them), in the DFT code, 8 runs (56 atoms): 52 to 382 s each on 8 vCPUs (AMD EPYC, Intel Xeon).", "r²SCAN+rVV10 points of a first look at a cluster (first steps chosen on PET-OMat-S v1.0.0, corrected to them), in the DFT code, 7 runs (56 atoms): 43 to 527 s each on 8 vCPUs (AMD EPYC, Intel Xeon).", "r²SCAN+rVV10 points that relax a cluster, in the DFT code, 4 runs (56 atoms): 51 to 271 s each on 8 vCPUs (Intel Xeon).", "r²SCAN+rVV10 points that relax a cluster (first steps chosen on PET-OMat-S v1.0.0, corrected to them), in the DFT code (56 atoms): 54 s on 8 vCPUs (Intel Xeon).", "r²SCAN+rVV10 points that relax a cluster (first steps chosen on PET-MAD-S v1.6.0, corrected to them), in the DFT code, 3 runs (56 atoms): 23 to 106 s each on 8 vCPUs (AMD EPYC, Intel Xeon).", "r²SCAN+rVV10 points that relax a cluster, with the search for lower states, in the DFT code, 3 runs (56 atoms): 101 to 262 s each on 16 vCPUs (AMD EPYC, Intel Xeon).", "r²SCAN+rVV10 points that relax a cluster, with the search for lower states (first steps chosen on PET-MAD-S v1.6.0, corrected to them), in the DFT code (56 atoms): 272 s on 16 vCPUs (AMD EPYC).", "PBEsol points that relax a cluster, with the search for lower states, in the DFT code (56 atoms): 37 s on 16 vCPUs (AMD EPYC).", "rev-vdW-DF2 points that relax a cluster, with the search for lower states, in the DFT code (56 atoms): 137 s on 16 vCPUs (Intel Xeon).", "HSE06+D3(BJ) single point of a cluster on its slab, with the search for lower states, in the DFT code, 2 runs (56 atoms): 372 to 391 s each on 32 vCPUs (AMD EPYC 9755).", "r²SCAN+rVV10 single points of a cluster lifted off its slab, with the search for lower states, in the DFT code, 2 runs (6 atoms): 319 to 333 s each on 8 vCPUs (AMD EPYC, AMD EPYC 9755).", "PBEsol points that relax a cluster, with the search for lower states (first steps chosen on PET-MAD-S v1.6.0, corrected to them), in the DFT code (56 atoms): 75 s on 16 vCPUs (AMD EPYC).", "rev-vdW-DF2 points that relax a cluster, with the search for lower states (first steps chosen on PET-MAD-S v1.6.0, corrected to them), in the DFT code (56 atoms): 72 s on 16 vCPUs (AMD EPYC).", "RPA single points on PBEsol's orbitals in the DFT code (56 atoms): 592 s on one H100."]}